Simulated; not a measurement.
{"material": "Pbcm CaNb₂O₄(100) on Pm-3m BaSnO₃(100)", "family": "junctions of semiconductors and insulators", "design": {"substrate": "BaSnO3", "film": "CaNb2O4", "fit": 1}, "method": "One abrupt interface between two stoichiometric slabs in vacuum, at 0 K, with the film strained to the substrate. Indices are on the axes of each space group's standard setting. Each crystal was relaxed beforehand in r²SCAN+rVV10 in VASP. The learned potential PET-MAD ranked its faces and endings, and with D3 chose the arrangement, and but for magnetic metals and some other magnets set the film's thinning and inner displacements and each slab's far face, which DFT holds as they are. r²SCAN+rVV10 in our DFT code (PAW, 480 eV, dipole correction) relaxed up to 6 Å on each side of the interface, and the same atoms of each slab alone, for up to three pairs of endings. The values are those of the pair with the highest work of separation less the cost of its two cuts, which is the potential's less what the bare slabs gain in DFT. Band edges are those of the unstrained bulk crystals in HSE06, plus any spin–orbit shift from r²SCAN in VASP, lined up by the atoms' potentials in each slab's middle, and followed to the interface along any field there.", "check_against_measurements": {"summary": "The valence offsets were compared with published measurements on 103 pairs, whatever face was measured, and the conduction offsets on 40, many of them derived from measured gaps. They were 0.91 and 0.93 eV off (root mean square). Half of the valence offsets were within 0.38 eV, but 19 missed by over 1 eV, and the worst by 3.9 eV. Sorted afterwards, those with a face that is said to be made neutral by a partly filled plane, or with a warning of a field, did no better than predicting no change, and those with a gap of over 6 eV were about 1.2 eV off. The work and the dipole are unchecked. About a fifth of the library was added after this comparison: most of its magnets, ordered alloys and semimetals, every crystal of over 24 atoms, and those with Pr, Nd or a noble gas.", "properties": {"valence offset": {"bar": "missed, with a mean error in a change of 0.92 eV, against a bar of 0.35 and 1.76 for predicting no change", "least_change_taken_as_resolved": "0.95 eV"}, "conduction offset": {"bar": "missed, with a mean error in a change of 0.70 eV, against a bar of 0.35 and 1.42 for predicting no change", "least_change_taken_as_resolved": "0.95 eV"}}}, "warnings": ["Only those faces of CaNb₂O₄ that have small cells were tried, so it may have one of lower energy.", "Nothing tests how far the two crystals would react in time, or whether this interface could be grown. Other faces, endings or oxygen contents can give very different values."], "caution": "Some of these results are doubtful; see the notes after them.", "substrate": {"formula": "BaSnO3", "space_group": "Pm-3m", "lattice_lengths_A": [4.123, 4.123, 4.123], "face": "(100)", "cells_in_the_ending": 1, "outer_planes_before_relaxing": "SnO₂, BaO at 2.1 Å", "on_the_relaxed_bare_face": "each element's outermost atom lies at a depth of 0.0 Å for O, 0.0 Å for Sn and 2.0 Å for Ba", "hse06_gap_eV": 2.58, "r2scan_rvv10_gap_without_spin_orbit_coupling_eV": 1.63, "spin_orbit_coupling_included": true, "bare_ionisation_energy_eV": 6.91, "bare_electron_affinity_eV": 4.33}, "film": {"formula": "CaNb2O4", "space_group": "Pbcm", "lattice_lengths_A": [5.048, 11.88, 5.831], "face": "(100)", "cells_in_the_ending": 1, "outer_planes_before_relaxing": "Nb₂, O₄ at 0.8 Å, Ca₂ at 1.8 Å, Nb₂ at 2.5 Å (the cut goes through a plane of O₈, and leaves it partly filled, with O₄)", "on_the_relaxed_bare_face": "each element's outermost atom lies at a depth of 0.0 Å for Nb, 0.7 Å for O and 1.8 Å for Ca", "note": "The lattice lengths are the unstrained crystal's, and the bare levels the strained film's.", "hse06_gap_eV": 2.09, "r2scan_rvv10_gap_without_spin_orbit_coupling_eV": 1.5, "spin_orbit_coupling_included": true, "bare_ionisation_energy_eV": 3.29, "bare_electron_affinity_eV": 1.2}, "fit": "1 cell of CaNb₂O₄(100) on 4 of BaSnO₃(100), with [001] along [011], in 68.0 Å² and 240 atoms; the film is strained by +0.0% and −1.8% in the plane and +0.4% along its normal", "values": {"valence_offset_eV": 3.03, "conduction_offset_eV": 2.54, "work_of_separation_J_per_m2": 2.07, "shortest_distance_across_A": 2.05, "interface_dipole_eV": -0.59, "alignment": "a broken gap (type III), with the lower conduction edge in BaSnO₃ and the higher valence edge in CaNb₂O₄"}, "standard_errors": {"valence_offset_eV": 0.2, "conduction_offset_eV": 0.2, "interface_dipole_eV": 0.2}, "definitions": {"valence_offset_eV": "The film's valence edge less the substrate's.", "conduction_offset_eV": "The film's conduction edge less the substrate's.", "work_of_separation_J_per_m2": "The energy to part the interface into two relaxed slabs, with the film still strained.", "shortest_distance_across_A": "The shortest distance between an atom of the substrate and one of the film.", "interface_dipole_eV": "How far joining raises the film's levels against the substrate's, from where a common vacuum level puts them.", "standard_errors": "Rough allowances for tied endings, a field in a slab, charge in r²SCAN's bands or a semimetal's gap on the k-mesh. They aren't statistical, and leave out the method's own error."}, "search": ["the learned potential PET-MAD, with D3's dispersion, relaxed 32 placings of 4 pairs of endings, and has a work of separation of 2.36 J/m² for this one", "BaSnO₃ ends, before relaxing and in one cell of its face, in SnO₂, BaO at 2.1 Å", "CaNb₂O₄ ends, before relaxing and in one cell of its face, in Nb₂, O₄ at 0.8 Å, Ca₂ at 1.8 Å, Nb₂ at 2.5 Å (the cut goes through a plane of O₈, and leaves it partly filled, with O₄)"], "other_endings": ["in the same DFT with CaNb₂O₄ ending in Nb₂, O₄ at 0.8 Å, Ca₂Nb₂ at 2.4 Å (the cut goes through a plane of O₈, and leaves it partly filled, with O₄), which ranks 0.08 J/m² behind: valence offset +2.87 eV, conduction offset +2.38 eV, dipole +0.11 eV and work of separation 1.76 J/m², with a bare ionisation energy of 4.16 eV for CaNb₂O₄ and Nb–O nearest across (its joined cell's furthest atom, of O, moved 0.26 Å; less sure, for a field in a slab, charge in r²SCAN's own bands and states deep in a bare slab's gap)", "in the same DFT with BaSnO₃ ending in BaO, SnO₂ at 2.1 Å and CaNb₂O₄ ending in Nb₂, O₄ at 0.8 Å, Ca₂Nb₂ at 2.4 Å (the cut goes through a plane of O₈, and leaves it partly filled, with O₄), which ranks 1.22 J/m² behind: valence offset +3.05 eV, conduction offset +2.55 eV, dipole +2.27 eV and work of separation 0.63 J/m², with a bare ionisation energy of 4.93 eV for BaSnO₃, a bare ionisation energy of 4.16 eV for CaNb₂O₄ and Nb–O nearest across (its joined cell's furthest atom, of Ba, moved 0.31 Å; less sure, for a field in a slab, charge in r²SCAN's own bands and states deep in a bare slab's gap)"], "bonding": "shortest distance across 2.05 Å (Nb–O, the film's atom first); contacts within 1.17 times their covalent radii and 0.7 Å of both atoms' shortest: Nb–O 7.4 per nm² at 2.05–2.41 Å, Ca–O 2.9 per nm² at 2.11–2.13 Å", "structure": {"cell_A": [[4.123, 4.123, 0.0], [-8.247, 8.247, 0.0], [0.0, 0.0, 60.48]], "symbols": "Ba O Sn O O Ba O Sn O O Ba O Sn O O Ba O Sn O O Ba O Sn O O Ba O Sn O O Ba O Sn O O Ba O Sn O O Ba O Sn O O Ba O Sn O O Ba O Sn O O Ba O Sn O O Ba O Sn O O Ba O Sn O O Ba O Sn O O Ba O Sn O O Ba O Sn O O Ba O Sn O O Ba O Sn O O Ba O Sn O O Nb Nb O O O O Ca Ca Nb Nb O O O O O O O O Nb Nb Ca Ca Nb Nb O O O O O O O O Nb Nb Ca Ca Nb Nb O O O O O O O O Nb Nb Ca Ca Nb Nb O O O O O O O O Nb Nb Ca Ca Nb Nb O O O O O O O O Nb Nb Ca Ca Nb Nb O O O O O O O O Nb Nb Ca Ca Nb Nb O O O O O O O O Nb Nb Ca Ca Nb Nb O O O O O O O O Nb Nb Ca Ca Nb Nb O O O O O O O O Nb Nb Ca Ca O O O O Nb Nb", "substrate_atoms": 100, "positions_from_the_learned_potential_A": [[-4.12, 4.12, 6.85], [-2.06, 6.18, 6.72], [-2.06, 6.18, 8.76], [-4.12, 6.18, 8.78], [-2.06, 4.12, 8.78], [-0.0, 8.24, 10.86], [-2.06, 6.19, 10.83], [-2.06, 6.18, 12.89], [-4.12, 6.18, 12.89], [-2.06, 4.12, 12.89], [-4.12, 4.12, 14.96], [-2.06, 6.18, 14.96], [-2.06, 6.18, 17.02], [-4.12, 6.18, 17.02], [-2.06, 4.12, 17.02], [-4.12, 4.12, 19.08], [-2.06, 6.18, 19.08], [-2.05, 6.19, 21.13], [-4.12, 6.2, 21.21], [-2.08, 4.13, 21.24], [-4.07, 4.15, 23.22], [-2.05, 6.27, 23.23], [-2.38, 6.67, 25.29], [-4.23, 5.9, 25.24], [-1.4, 4.72, 25.59], [-4.12, 8.25, 6.85], [-2.06, 10.31, 6.72], [-2.06, 10.31, 8.76], [-4.12, 10.31, 8.78], [-2.06, 8.24, 8.78], [-4.13, 8.24, 10.86], [-2.06, 10.31, 10.83], [-6.18, 6.18, 12.89], [-4.12, 10.31, 12.89], [-2.06, 8.25, 12.89], [-4.12, 8.25, 14.96], [-6.18, 6.18, 14.96], [-6.18, 6.18, 17.02], [-4.12, 10.31, 17.02], [-2.06, 8.25, 17.02], [-4.12, 8.25, 19.08], [-6.18, 6.18, 19.08], [-2.04, 10.27, 21.13], [-4.13, 10.3, 21.18], [-2.03, 8.24, 21.11], [-4.17, 8.3, 23.05], [-2.14, 10.1, 23.29], [-6.27, 6.42, 25.39], [-4.21, 10.93, 25.17], [-2.45, 9.39, 26.9], [-8.25, 8.25, 6.85], [2.06, 2.06, 6.72], [-6.19, 10.31, 8.76], [0.0, 2.06, 8.78], [-6.18, 8.24, 8.78], [-4.13, 12.37, 10.86], [2.06, 2.06, 10.83], [2.06, 2.06, 12.89], [0.0, 2.06, 12.89], [-6.18, 8.25, 12.89], [0.0, 0.0, 14.96], [2.06, 2.06, 14.96], [2.06, 2.06, 17.02], [0.0, 2.06, 17.02], [-6.18, 8.25, 17.02], [0.0, 0.0, 19.08], [2.06, 2.06, 19.08], [2.04, 2.1, 21.13], [0.0, 2.09, 21.13], [-6.16, 8.25, 21.21], [-8.12, 8.18, 22.99], [1.89, 2.25, 23.32], [-6.07, 10.31, 25.43], [1.43, 1.58, 27.11], [-5.93, 8.32, 24.9], [0.0, 4.12, 6.85], [2.06, 6.18, 6.72], [2.06, 6.18, 8.76], [0.0, 6.18, 8.78], [2.06, 4.12, 8.78], [-0.0, 4.12, 10.86], [2.06, 6.19, 10.83], [-2.06, 2.06, 12.89], [0.0, 6.18, 12.89], [2.06, 4.12, 12.89], [0.0, 4.12, 14.96], [-2.06, 2.06, 14.96], [-2.06, 2.06, 17.02], [0.0, 6.18, 17.02], [2.06, 4.12, 17.02], [0.0, 4.12, 19.08], [-2.06, 2.06, 19.08], [-2.06, 2.06, 21.12], [0.01, 6.16, 21.2], [2.09, 4.13, 21.13], [-0.02, 4.19, 23.17], [2.12, 6.08, 23.22], [-1.5, 1.57, 25.19], [0.8, 6.8, 25.61], [1.32, 4.18, 25.62], [-4.25, 9.73, 53.76], [-6.38, 7.74, 53.76], [-4.4, 7.75, 53.09], [-2.27, 9.88, 53.09], [-6.23, 9.72, 53.09], [-4.24, 11.72, 53.09], [-4.27, 5.63, 52.02], [1.89, 3.59, 52.01], [-3.25, 10.79, 51.33], [-5.32, 8.73, 51.33], [-3.13, 4.47, 50.57], [0.73, 4.73, 50.56], [-1.34, 2.67, 50.56], [-1.07, 6.53, 50.56], [-5.2, 10.68, 50.52], [-5.43, 6.78, 50.52], [-3.4, 8.87, 50.51], [-7.23, 8.58, 50.51], [0.86, 6.66, 49.82], [-1.2, 4.6, 49.82], [-2.19, 7.66, 49.02], [-0.21, 1.55, 49.02], [-4.32, 9.79, 48.83], [-6.32, 7.66, 48.83], [-2.15, 5.51, 48.11], [-0.05, 7.61, 48.12], [-0.25, 3.69, 48.12], [1.77, 5.72, 48.11], [-4.36, 7.81, 48.0], [-2.34, 9.83, 48.0], [-6.28, 9.64, 48.0], [-4.18, 11.74, 48.0], [-2.19, 3.53, 47.26], [-0.21, 5.67, 47.26], [-4.32, 5.67, 47.1], [1.92, 3.54, 47.09], [-3.26, 10.78, 46.3], [-5.32, 8.72, 46.3], [-3.12, 4.46, 45.6], [0.72, 4.74, 45.6], [-1.3, 2.65, 45.58], [-1.09, 6.56, 45.58], [-5.22, 10.68, 45.47], [-5.43, 6.77, 45.47], [-3.4, 8.87, 45.45], [-7.24, 8.58, 45.44], [0.86, 6.66, 44.75], [-1.2, 4.6, 44.75], [-2.2, 7.66, 43.95], [-0.2, 1.54, 43.95], [-4.33, 9.79, 43.79], [-6.32, 7.65, 43.79], [-2.16, 5.52, 43.04], [-0.05, 7.63, 43.04], [-0.24, 3.68, 43.04], [1.77, 5.7, 43.04], [-4.36, 7.81, 42.94], [-2.35, 9.82, 42.94], [-6.29, 9.64, 42.94], [-4.17, 11.75, 42.94], [-2.19, 3.53, 42.19], [-0.21, 5.67, 42.19], [-4.32, 5.67, 42.03], [1.92, 3.54, 42.02], [-3.26, 10.78, 41.23], [-5.32, 8.72, 41.23], [-3.12, 4.46, 40.53], [0.72, 4.74, 40.53], [-1.3, 2.65, 40.51], [-1.09, 6.56, 40.51], [-5.22, 10.68, 40.4], [-5.43, 6.77, 40.4], [-3.4, 8.87, 40.38], [-7.24, 8.58, 40.37], [0.86, 6.66, 39.68], [-1.2, 4.6, 39.68], [-2.2, 7.66, 38.88], [-0.2, 1.54, 38.88], [-4.33, 9.79, 38.72], [-6.32, 7.65, 38.72], [-2.16, 5.52, 37.97], [-0.05, 7.63, 37.97], [-0.24, 3.68, 37.97], [1.77, 5.7, 37.97], [-4.36, 7.81, 37.87], [-2.35, 9.82, 37.87], [-6.29, 9.64, 37.87], [-4.17, 11.75, 37.87], [-2.19, 3.53, 37.12], [-0.21, 5.67, 37.12], [-4.32, 5.67, 36.96], [1.92, 3.54, 36.95], [-3.26, 10.78, 36.16], [-5.32, 8.72, 36.16], [-3.12, 4.46, 35.46], [0.72, 4.74, 35.46], [-1.3, 2.65, 35.44], [-1.09, 6.56, 35.44], [-5.22, 10.68, 35.33], [-5.43, 6.77, 35.33], [-3.4, 8.87, 35.31], [-7.24, 8.58, 35.31], [0.86, 6.66, 34.61], [-1.2, 4.6, 34.61], [-2.2, 7.66, 33.82], [-0.2, 1.54, 33.82], [-4.33, 9.79, 33.65], [-6.32, 7.65, 33.65], [-2.15, 5.52, 32.92], [-0.05, 7.62, 32.92], [-0.24, 3.69, 32.91], [1.78, 5.71, 32.91], [-4.38, 7.82, 32.8], [-2.35, 9.85, 32.8], [-6.26, 9.63, 32.8], [-4.17, 11.72, 32.81], [-2.19, 3.54, 32.07], [-0.21, 5.68, 32.07], [-4.32, 5.68, 31.86], [1.93, 3.54, 31.86], [-3.27, 10.78, 31.08], [-5.33, 8.72, 31.07], [-3.12, 4.45, 30.41], [0.7, 4.75, 30.4], [-1.31, 2.68, 30.38], [-1.06, 6.57, 30.38], [-5.19, 10.63, 30.39], [-5.48, 6.79, 30.37], [-3.4, 8.86, 30.39], [-7.26, 8.58, 30.42], [0.88, 6.65, 29.57], [-1.22, 4.64, 29.57], [-2.19, 8.14, 28.58], [0.07, 1.49, 28.67], [-2.04, 5.58, 27.9], [-0.04, 7.47, 27.9], [-0.41, 3.7, 27.9], [1.83, 5.83, 27.89], [-2.32, 3.69, 27.07], [-0.05, 5.51, 27.0]], "relaxed_positions_A": [[-4.12, 4.12, 6.85], [-2.06, 6.18, 6.72], [-2.06, 6.18, 8.76], [-4.12, 6.18, 8.78], [-2.06, 4.12, 8.78], [-0.0, 8.24, 10.86], [-2.06, 6.19, 10.83], [-2.06, 6.18, 12.89], [-4.12, 6.18, 12.89], [-2.06, 4.12, 12.89], [-4.12, 4.12, 14.96], [-2.06, 6.18, 14.96], [-2.06, 6.18, 17.02], [-4.12, 6.18, 17.02], [-2.06, 4.12, 17.02], [-4.12, 4.12, 19.08], [-2.06, 6.18, 19.08], [-2.06, 6.19, 21.14], [-4.12, 6.2, 21.17], [-2.09, 4.12, 21.21], [-4.07, 4.14, 23.23], [-2.04, 6.26, 23.22], [-2.38, 6.69, 25.29], [-4.23, 5.92, 25.19], [-1.41, 4.79, 25.6], [-4.12, 8.25, 6.85], [-2.06, 10.31, 6.72], [-2.06, 10.31, 8.76], [-4.12, 10.31, 8.78], [-2.06, 8.24, 8.78], [-4.13, 8.24, 10.86], [-2.06, 10.31, 10.83], [-6.18, 6.18, 12.89], [-4.12, 10.31, 12.89], [-2.06, 8.25, 12.89], [-4.12, 8.25, 14.96], [-6.18, 6.18, 14.96], [-6.18, 6.18, 17.02], [-4.12, 10.31, 17.02], [-2.06, 8.25, 17.02], [-4.12, 8.25, 19.08], [-6.18, 6.18, 19.08], [-2.04, 10.26, 21.16], [-4.14, 10.29, 21.17], [-2.03, 8.23, 21.07], [-4.19, 8.32, 23.1], [-2.09, 10.08, 23.25], [-6.26, 6.38, 25.41], [-4.18, 10.6, 25.01], [-2.36, 9.59, 27.07], [-8.25, 8.25, 6.85], [2.06, 2.06, 6.72], [-6.19, 10.31, 8.76], [0.0, 2.06, 8.78], [-6.18, 8.24, 8.78], [-4.13, 12.37, 10.86], [2.06, 2.06, 10.83], [2.06, 2.06, 12.89], [0.0, 2.06, 12.89], [-6.18, 8.25, 12.89], [0.0, 0.0, 14.96], [2.06, 2.06, 14.96], [2.06, 2.06, 17.02], [0.0, 2.06, 17.02], [-6.18, 8.25, 17.02], [0.0, 0.0, 19.08], [2.06, 2.06, 19.08], [2.03, 2.1, 21.16], [-0.01, 2.09, 21.1], [-6.18, 8.24, 21.2], [-8.13, 8.15, 23.02], [1.85, 2.23, 23.3], [-6.09, 10.27, 25.44], [1.53, 1.59, 27.18], [-6.08, 8.29, 24.87], [0.0, 4.12, 6.85], [2.06, 6.18, 6.72], [2.06, 6.18, 8.76], [0.0, 6.18, 8.78], [2.06, 4.12, 8.78], [-0.0, 4.12, 10.86], [2.06, 6.19, 10.83], [-2.06, 2.06, 12.89], [0.0, 6.18, 12.89], [2.06, 4.12, 12.89], [0.0, 4.12, 14.96], [-2.06, 2.06, 14.96], [-2.06, 2.06, 17.02], [0.0, 6.18, 17.02], [2.06, 4.12, 17.02], [0.0, 4.12, 19.08], [-2.06, 2.06, 19.08], [-2.06, 2.06, 21.13], [0.01, 6.15, 21.17], [2.08, 4.13, 21.1], [-0.03, 4.19, 23.19], [2.1, 6.09, 23.2], [-1.5, 1.59, 25.19], [0.83, 6.78, 25.62], [1.38, 4.13, 25.59], [-4.24, 9.75, 53.77], [-6.37, 7.76, 53.77], [-4.39, 7.77, 53.11], [-2.26, 9.89, 53.11], [-6.23, 9.74, 53.11], [-4.23, 11.74, 53.1], [-4.26, 5.65, 52.03], [1.9, 3.61, 52.03], [-3.25, 10.81, 51.35], [-5.31, 8.75, 51.35], [-3.12, 4.49, 50.58], [0.74, 4.75, 50.58], [-1.33, 2.69, 50.58], [-1.06, 6.55, 50.58], [-5.19, 10.7, 50.53], [-5.42, 6.8, 50.54], [-3.4, 8.89, 50.53], [-7.23, 8.6, 50.53], [0.87, 6.68, 49.84], [-1.19, 4.62, 49.84], [-2.18, 7.68, 49.04], [-0.2, 1.57, 49.04], [-4.31, 9.81, 48.85], [-6.31, 7.68, 48.85], [-2.14, 5.53, 48.13], [-0.04, 7.63, 48.13], [-0.24, 3.71, 48.13], [1.78, 5.73, 48.13], [-4.35, 7.83, 48.02], [-2.33, 9.85, 48.02], [-6.27, 9.66, 48.01], [-4.17, 11.76, 48.01], [-2.18, 3.55, 47.28], [-0.2, 5.69, 47.28], [-4.32, 5.69, 47.11], [1.93, 3.55, 47.11], [-3.25, 10.8, 46.32], [-5.32, 8.74, 46.32], [-3.11, 4.48, 45.61], [0.73, 4.76, 45.62], [-1.3, 2.67, 45.6], [-1.08, 6.57, 45.59], [-5.21, 10.7, 45.48], [-5.42, 6.79, 45.49], [-3.4, 8.89, 45.47], [-7.23, 8.6, 45.46], [0.87, 6.68, 44.76], [-1.19, 4.62, 44.76], [-2.19, 7.68, 43.97], [-0.19, 1.56, 43.97], [-4.32, 9.81, 43.8], [-6.31, 7.67, 43.8], [-2.15, 5.54, 43.05], [-0.04, 7.65, 43.05], [-0.23, 3.7, 43.06], [1.78, 5.72, 43.06], [-4.35, 7.83, 42.96], [-2.34, 9.84, 42.96], [-6.28, 9.66, 42.95], [-4.16, 11.77, 42.95], [-2.18, 3.55, 42.21], [-0.2, 5.69, 42.21], [-4.32, 5.69, 42.04], [1.93, 3.55, 42.04], [-3.25, 10.8, 41.25], [-5.32, 8.74, 41.25], [-3.11, 4.48, 40.55], [0.73, 4.76, 40.55], [-1.3, 2.67, 40.53], [-1.08, 6.57, 40.52], [-5.21, 10.7, 40.41], [-5.42, 6.79, 40.42], [-3.4, 8.89, 40.4], [-7.23, 8.6, 40.39], [0.87, 6.68, 39.69], [-1.19, 4.62, 39.69], [-2.19, 7.68, 38.9], [-0.19, 1.56, 38.9], [-4.32, 9.81, 38.74], [-6.31, 7.67, 38.74], [-2.15, 5.54, 37.98], [-0.04, 7.65, 37.98], [-0.23, 3.7, 37.99], [1.78, 5.72, 37.99], [-4.35, 7.83, 37.89], [-2.34, 9.84, 37.89], [-6.28, 9.66, 37.89], [-4.16, 11.77, 37.88], [-2.18, 3.55, 37.14], [-0.2, 5.69, 37.14], [-4.32, 5.69, 36.97], [1.93, 3.55, 36.97], [-3.25, 10.8, 36.18], [-5.32, 8.74, 36.18], [-3.11, 4.48, 35.48], [0.73, 4.76, 35.48], [-1.3, 2.67, 35.46], [-1.08, 6.57, 35.45], [-5.21, 10.7, 35.35], [-5.42, 6.79, 35.35], [-3.4, 8.89, 35.33], [-7.23, 8.6, 35.32], [0.87, 6.68, 34.62], [-1.19, 4.62, 34.62], [-2.19, 7.68, 33.83], [-0.19, 1.56, 33.83], [-4.32, 9.81, 33.67], [-6.31, 7.67, 33.67], [-2.15, 5.54, 32.93], [-0.04, 7.64, 32.93], [-0.23, 3.71, 32.93], [1.78, 5.73, 32.93], [-4.38, 7.84, 32.82], [-2.36, 9.86, 32.82], [-6.25, 9.63, 32.82], [-4.15, 11.74, 32.82], [-2.19, 3.56, 32.09], [-0.19, 5.69, 32.08], [-4.32, 5.7, 31.9], [1.95, 3.55, 31.9], [-3.26, 10.8, 31.06], [-5.32, 8.73, 31.05], [-3.11, 4.47, 30.43], [0.72, 4.77, 30.43], [-1.3, 2.7, 30.38], [-1.05, 6.59, 30.37], [-5.18, 10.65, 30.39], [-5.48, 6.8, 30.38], [-3.41, 8.88, 30.38], [-7.24, 8.58, 30.39], [0.89, 6.67, 29.59], [-1.21, 4.66, 29.59], [-2.15, 8.16, 28.64], [0.1, 1.52, 28.71], [-2.03, 5.61, 27.9], [-0.02, 7.49, 27.89], [-0.4, 3.71, 27.91], [1.85, 5.84, 27.9], [-2.34, 3.73, 27.09], [0.01, 5.48, 27.04]], "largest_force_eV_per_A": 0.05}, "notes_on_the_results": {"warnings": ["The slab of BaSnO₃ carries a field, by which its levels are put 0.15 eV lower at the interface than in its middle. The values are less sure for that.", "The slab of CaNb₂O₄ carries a field, by which its levels are put 0.17 eV higher at the interface than in its middle. The values are less sure for that.", "In the slab of CaNb₂O₄, the elements' potentials have shifted from the bulk's by amounts that differ by 0.31 eV, and their mean places its edges.", "Alone, the slab of CaNb₂O₄ has states deep in its gap, as a face that isn't fully reconstructed does. Its bare levels, the dipole and the work may therefore be far from a real surface's, and so may the line-up where the crystals hardly bond.", "In r²SCAN's narrower gaps the two crystals' bands overlap, so charge that passes between them may make the offsets too small.", "The joined cell has rearranged, moving an atom of O in BaSnO₃ by 2.5 Å, and another search could end elsewhere.", "The crystals have begun to react or mix, and the values include that. These atoms have lost at least half of their shortest bonds to their own crystal, and are bonded to the other: 2 O of BaSnO₃ (from Sn to Nb) and 2 O of BaSnO₃ (from Sn to Ca)."]}, "run_times": ["structure search with the learned potential PET-MAD and D3 (240 atoms): 862 s on 16 vCPUs (AMD EPYC).", "r²SCAN+rVV10 potentials and edges of a bulk crystal in our DFT code, 2 runs (5 to 28 atoms): 8 to 12 s each on 16 vCPUs (AMD EPYC, Intel Xeon).", "HSE06 band edges of a bulk crystal in our DFT code (5 atoms): 6 s on 16 vCPUs (AMD EPYC).", "HSE06 band edges of a bulk crystal in our DFT code (28 atoms): 9 s on 60 vCPUs (AMD EPYC).", "r²SCAN+rVV10 relaxation of a slab in our DFT code, 7 runs (100 to 240 atoms): 120 to 1,980 s each on 16 vCPUs (AMD EPYC, Intel Xeon).", "r²SCAN+rVV10 single point of a slab in our DFT code, 7 runs (100 to 240 atoms): 43 to 413 s each on 16 vCPUs (AMD EPYC, Intel Xeon)."]}